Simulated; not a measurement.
{"material": "P-3m1 SnS₂(0001) on P6₃mc CdSe(10-10)", "family": "junctions of semiconductors and insulators", "design": {"substrate": "CdSe", "film": "SnS2", "fit": 1}, "method": "One abrupt interface between two stoichiometric slabs in vacuum, at 0 K, with the film strained to the substrate. Indices are on the axes of each space group's standard setting. Each crystal was relaxed beforehand in r²SCAN+rVV10 in VASP. The learned potential PET-MAD ranked its faces and endings, and with D3 chose the arrangement, and but for magnetic metals and some other magnets set the film's thinning and inner displacements and each slab's far face, which DFT holds as they are. r²SCAN+rVV10 in our DFT code (PAW, 480 eV, dipole correction) relaxed up to 6 Å on each side of the interface, and the same atoms of each slab alone, for up to three pairs of endings. The values are those of the pair with the highest work of separation less the cost of its two cuts, which is the potential's less what the bare slabs gain in DFT. Band edges are those of the unstrained bulk crystals in HSE06, plus any spin–orbit shift from r²SCAN in VASP, lined up by the atoms' potentials in each slab's middle, and followed to the interface along any field there.", "check_against_measurements": {"summary": "The valence offsets were compared with published measurements on 103 pairs, whatever face was measured, and the conduction offsets on 40, many of them derived from measured gaps. They were 0.91 and 0.93 eV off (root mean square). Half of the valence offsets were within 0.38 eV, but 19 missed by over 1 eV, and the worst by 3.9 eV. Sorted afterwards, those with a face that is said to be made neutral by a partly filled plane, or with a warning of a field, did no better than predicting no change, and those with a gap of over 6 eV were about 1.2 eV off. The work and the dipole are unchecked. About a fifth of the library was added after this comparison: most of its magnets, ordered alloys and semimetals, every crystal of over 24 atoms, and those with Pr, Nd or a noble gas.", "properties": {"valence offset": {"bar": "missed, with a mean error in a change of 0.92 eV, against a bar of 0.35 and 1.76 for predicting no change", "least_change_taken_as_resolved": "0.95 eV"}, "conduction offset": {"bar": "missed, with a mean error in a change of 0.70 eV, against a bar of 0.35 and 1.42 for predicting no change", "least_change_taken_as_resolved": "0.95 eV"}}}, "warnings": ["Nothing tests how far the two crystals would react in time, or whether this interface could be grown. Other faces, endings or oxygen contents can give very different values."], "substrate": {"formula": "CdSe", "space_group": "P6_3mc", "lattice_lengths_A": [4.328, 4.328, 7.049], "face": "(10-10)", "cells_in_the_ending": 1, "outer_planes_before_relaxing": "CdSe, CdSe at 1.2 Å", "on_the_relaxed_bare_face": "each element's outermost atom lies at a depth of 0.0 Å for Se and 0.8 Å for Cd", "hse06_gap_eV": 1.46, "r2scan_rvv10_gap_without_spin_orbit_coupling_eV": 1.08, "spin_orbit_coupling_included": true, "bare_ionisation_energy_eV": 6.23, "bare_electron_affinity_eV": 4.77}, "film": {"formula": "SnS2", "space_group": "P-3m1", "lattice_lengths_A": [3.664, 3.664, 5.928], "face": "(0001)", "cells_in_the_ending": 1, "outer_planes_before_relaxing": "S, Sn at 1.5 Å, S at 2.9 Å", "on_the_relaxed_bare_face": "each element's outermost atom lies at a depth of 0.0 Å for S and 1.5 Å for Sn", "note": "The lattice lengths are the unstrained crystal's, and the bare levels the strained film's.", "hse06_gap_eV": 2.28, "r2scan_rvv10_gap_without_spin_orbit_coupling_eV": 1.69, "spin_orbit_coupling_included": true, "bare_ionisation_energy_eV": 7.27, "bare_electron_affinity_eV": 4.99}, "fit": "8 cells of SnS₂(0001) on 3 of CdSe(10-10), with [11-20] along [0001], in 91.5 Å² and 168 atoms; the film is strained by +2.3% and −3.8% in the plane and +1.0% along its normal", "values": {"valence_offset_eV": -1.15, "conduction_offset_eV": -0.32, "work_of_separation_J_per_m2": 0.2, "shortest_distance_across_A": 3.25, "interface_dipole_eV": -0.1, "alignment": "staggered (type II), with the lower conduction edge in SnS₂ and the higher valence edge in CdSe"}, "standard_errors": {}, "definitions": {"valence_offset_eV": "The film's valence edge less the substrate's.", "conduction_offset_eV": "The film's conduction edge less the substrate's.", "work_of_separation_J_per_m2": "The energy to part the interface into two relaxed slabs, with the film still strained.", "shortest_distance_across_A": "The shortest distance between an atom of the substrate and one of the film.", "interface_dipole_eV": "How far joining raises the film's levels against the substrate's, from where a common vacuum level puts them."}, "search": ["the learned potential PET-MAD, with D3's dispersion, relaxed 32 placings, and has a work of separation of 0.23 J/m² for this one", "CdSe ends, before relaxing and in one cell of its face, in CdSe, CdSe at 1.2 Å", "SnS₂ ends, before relaxing and in one cell of its face, in S, Sn at 1.5 Å, S at 2.9 Å"], "other_endings": [], "bonding": "shortest distance across 3.25 Å (S–Se, the film's atom first); contacts within 1.17 times their covalent radii and 0.7 Å of both atoms' shortest: none", "structure": {"cell_A": [[0.0, 7.049, 0.0], [-12.985, 0.0, 0.0], [0.0, 0.0, 57.6]], "symbols": "Cd Se Cd Se Cd Se Cd Se Cd Se Cd Se Cd Se Cd Se Cd Se Cd Se Cd Se Cd Se Cd Se Cd Se Cd Se Cd Se Cd Se Cd Se Cd Se Cd Se Cd Se Cd Se Cd Se Cd Se Cd Se Cd Se Cd Se Cd Se Cd Se Cd Se Cd Se Cd Se Cd Se Cd Se Cd Se Cd Se S Sn S S Sn S S Sn S S Sn S S Sn S S Sn S S Sn S S Sn S S Sn S S Sn S S Sn S S Sn S S Sn S S Sn S S Sn S S Sn S S Sn S S Sn S S Sn S S Sn S S Sn S S Sn S S Sn S S Sn S S Sn S S Sn S S Sn S S Sn S S Sn S S Sn S S Sn S S Sn S", "substrate_atoms": 72, "positions_from_the_learned_potential_A": [[-6.49, 6.54, 7.61], [-6.49, 4.15, 6.78], [-8.66, 3.52, 8.12], [-8.66, 0.8, 8.24], [-4.33, 7.0, 10.76], [-4.33, 4.35, 10.68], [-6.49, 3.52, 11.96], [-6.49, 0.87, 11.96], [-6.49, 7.05, 14.45], [-6.49, 4.39, 14.45], [-8.66, 3.52, 15.7], [-8.66, 0.87, 15.7], [-4.33, 7.05, 18.2], [-4.33, 4.39, 18.2], [-6.49, 3.52, 19.45], [-6.49, 0.87, 19.45], [-6.49, 7.05, 21.95], [-6.49, 4.39, 21.95], [-8.65, 3.51, 23.2], [-8.66, 0.86, 23.18], [-4.33, 0.05, 25.61], [-4.33, 4.38, 25.75], [-6.5, 3.13, 26.55], [-6.44, 0.64, 26.99], [-2.16, 6.54, 7.61], [-2.16, 4.15, 6.78], [-4.33, 3.52, 8.12], [-4.33, 0.8, 8.24], [-12.98, 7.0, 10.76], [-0.0, 4.35, 10.68], [-2.16, 3.52, 11.96], [-2.16, 0.87, 11.96], [-2.16, 7.05, 14.45], [-2.16, 4.39, 14.45], [-4.33, 3.52, 15.7], [-4.33, 0.87, 15.7], [-0.0, 7.05, 18.2], [-0.0, 4.39, 18.2], [-2.16, 3.52, 19.45], [-2.16, 0.87, 19.45], [-2.16, 7.05, 21.95], [-2.16, 4.39, 21.95], [-4.33, 3.56, 23.23], [-4.33, 0.9, 23.12], [-0.02, 0.03, 25.71], [-0.0, 4.36, 25.72], [-2.16, 3.13, 26.53], [-2.22, 0.64, 26.98], [-10.82, 6.54, 7.61], [-10.82, 4.15, 6.78], [-12.99, 3.52, 8.12], [-12.98, 0.8, 8.24], [-8.66, 7.0, 10.76], [-8.66, 4.35, 10.68], [-10.82, 3.52, 11.96], [-10.82, 0.87, 11.96], [-10.82, 7.05, 14.45], [-10.82, 4.39, 14.45], [-12.99, 3.52, 15.7], [-12.99, 0.87, 15.7], [-8.66, 7.05, 18.2], [-8.66, 4.39, 18.2], [-10.82, 3.52, 19.45], [-10.82, 0.87, 19.45], [-10.82, 7.05, 21.95], [-10.82, 4.39, 21.95], [-0.0, 3.52, 23.2], [-0.0, 0.86, 23.18], [-8.63, 0.03, 25.72], [-8.66, 4.36, 25.72], [-10.82, 3.09, 26.46], [-10.82, 0.62, 27.0], [-8.62, 2.24, 50.82], [-9.7, 0.47, 49.35], [-7.54, 0.47, 47.88], [-8.67, 2.23, 44.86], [-9.75, 0.46, 43.38], [-7.58, 0.46, 41.9], [-8.67, 2.23, 38.87], [-9.75, 0.46, 37.39], [-7.58, 0.46, 35.92], [-8.68, 2.24, 32.94], [-9.79, 0.46, 31.51], [-7.71, 0.46, 30.0], [-5.38, 0.47, 50.82], [-6.45, 5.76, 49.35], [-4.29, 5.76, 47.88], [-5.43, 0.46, 44.86], [-6.5, 5.75, 43.38], [-4.33, 5.75, 41.9], [-5.43, 0.46, 38.87], [-6.5, 5.75, 37.39], [-4.33, 5.75, 35.92], [-5.45, 0.46, 32.86], [-6.54, 5.75, 31.4], [-4.38, 5.76, 29.9], [-8.62, 5.76, 50.82], [-9.7, 4.0, 49.35], [-7.54, 4.0, 47.88], [-8.67, 5.75, 44.86], [-9.75, 3.99, 43.38], [-7.58, 3.99, 41.9], [-8.67, 5.75, 38.87], [-9.75, 3.99, 37.39], [-7.58, 3.99, 35.92], [-8.67, 5.73, 32.94], [-9.81, 3.99, 31.51], [-7.63, 3.98, 29.92], [-5.38, 4.0, 50.82], [-6.45, 2.24, 49.35], [-4.29, 2.23, 47.88], [-5.43, 3.99, 44.86], [-6.5, 2.23, 43.38], [-4.33, 2.22, 41.9], [-5.43, 3.99, 38.87], [-6.5, 2.23, 37.39], [-4.33, 2.22, 35.92], [-5.46, 3.99, 32.86], [-6.55, 2.23, 31.41], [-4.38, 2.23, 29.9], [-2.13, 2.24, 50.82], [-3.21, 0.47, 49.35], [-1.05, 0.47, 47.88], [-2.18, 2.23, 44.86], [-3.26, 0.46, 43.38], [-1.09, 0.46, 41.9], [-2.18, 2.23, 38.87], [-3.26, 0.46, 37.39], [-1.09, 0.46, 35.92], [-2.25, 2.23, 32.89], [-3.29, 0.46, 31.38], [-1.06, 0.46, 30.01], [-11.87, 0.47, 50.82], [-12.95, 5.76, 49.35], [-10.79, 5.76, 47.88], [-11.92, 0.46, 44.86], [-0.01, 5.75, 43.38], [-10.83, 5.75, 41.9], [-11.92, 0.46, 38.87], [-0.01, 5.75, 37.39], [-10.83, 5.75, 35.92], [-11.93, 0.47, 32.97], [-0.05, 5.75, 31.49], [-10.87, 5.74, 30.02], [-2.13, 5.76, 50.82], [-3.21, 4.0, 49.35], [-1.05, 4.0, 47.88], [-2.18, 5.75, 44.86], [-3.26, 3.99, 43.38], [-1.09, 3.99, 41.9], [-2.18, 5.75, 38.87], [-3.26, 3.99, 37.39], [-1.09, 3.99, 35.92], [-2.25, 5.74, 32.88], [-3.31, 3.99, 31.38], [-1.12, 3.98, 29.95], [-11.87, 4.0, 50.82], [-12.95, 2.24, 49.35], [-10.79, 2.23, 47.88], [-11.92, 3.99, 44.86], [-0.01, 2.23, 43.38], [-10.83, 2.22, 41.9], [-11.92, 3.99, 38.87], [-0.01, 2.23, 37.39], [-10.83, 2.22, 35.92], [-11.99, 4.0, 32.97], [-0.06, 2.23, 31.51], [-10.88, 2.26, 30.04]], "relaxed_positions_A": [[-6.49, 6.54, 7.61], [-6.49, 4.15, 6.78], [-8.66, 3.52, 8.12], [-8.66, 0.8, 8.24], [-4.33, 7.0, 10.76], [-4.33, 4.35, 10.68], [-6.49, 3.52, 11.96], [-6.49, 0.87, 11.96], [-6.49, 7.05, 14.45], [-6.49, 4.39, 14.45], [-8.66, 3.52, 15.7], [-8.66, 0.87, 15.7], [-4.33, 7.05, 18.2], [-4.33, 4.39, 18.2], [-6.49, 3.52, 19.45], [-6.49, 0.87, 19.45], [-6.49, 7.05, 21.95], [-6.49, 4.39, 21.95], [-8.66, 3.51, 23.18], [-8.66, 0.86, 23.2], [-4.33, 0.04, 25.61], [-4.33, 4.38, 25.73], [-6.5, 3.11, 26.43], [-6.44, 0.65, 27.0], [-2.16, 6.54, 7.61], [-2.16, 4.15, 6.78], [-4.33, 3.52, 8.12], [-4.33, 0.8, 8.24], [-12.98, 7.0, 10.76], [-0.0, 4.35, 10.68], [-2.16, 3.52, 11.96], [-2.16, 0.87, 11.96], [-2.16, 7.05, 14.45], [-2.16, 4.39, 14.45], [-4.33, 3.52, 15.7], [-4.33, 0.87, 15.7], [0.0, 7.05, 18.2], [0.0, 4.39, 18.2], [-2.16, 3.52, 19.45], [-2.16, 0.87, 19.45], [-2.16, 7.05, 21.95], [-2.16, 4.39, 21.95], [-4.33, 3.55, 23.2], [-4.33, 0.9, 23.13], [-0.01, 0.02, 25.72], [0.01, 4.36, 25.72], [-2.16, 3.11, 26.43], [-2.21, 0.64, 26.99], [-10.82, 6.54, 7.61], [-10.82, 4.15, 6.78], [-12.99, 3.52, 8.12], [-12.98, 0.8, 8.24], [-8.66, 7.0, 10.76], [-8.66, 4.35, 10.68], [-10.82, 3.52, 11.96], [-10.82, 0.87, 11.96], [-10.82, 7.05, 14.45], [-10.82, 4.39, 14.45], [-12.99, 3.52, 15.7], [-12.99, 0.87, 15.7], [-8.66, 7.05, 18.2], [-8.66, 4.39, 18.2], [-10.82, 3.52, 19.45], [-10.82, 0.87, 19.45], [-10.82, 7.05, 21.95], [-10.82, 4.39, 21.95], [-0.0, 3.51, 23.18], [-0.0, 0.86, 23.19], [-8.64, 0.02, 25.72], [-8.66, 4.36, 25.72], [-10.82, 3.07, 26.4], [-10.82, 0.62, 27.04], [-8.64, 2.24, 50.89], [-9.72, 0.48, 49.41], [-7.56, 0.48, 47.94], [-8.69, 2.23, 44.92], [-9.77, 0.47, 43.44], [-7.6, 0.47, 41.97], [-8.69, 2.23, 38.93], [-9.77, 0.47, 37.46], [-7.6, 0.47, 35.98], [-8.67, 2.23, 32.97], [-9.8, 0.46, 31.52], [-7.71, 0.46, 30.01], [-5.39, 0.48, 50.89], [-6.47, 5.76, 49.41], [-4.31, 5.76, 47.94], [-5.44, 0.47, 44.92], [-6.52, 5.75, 43.44], [-4.35, 5.75, 41.97], [-5.44, 0.47, 38.93], [-6.52, 5.75, 37.46], [-4.35, 5.75, 35.98], [-5.44, 0.46, 32.87], [-6.55, 5.75, 31.41], [-4.39, 5.75, 29.91], [-8.64, 5.76, 50.89], [-9.72, 4.0, 49.41], [-7.56, 4.0, 47.94], [-8.69, 5.75, 44.92], [-9.77, 3.99, 43.44], [-7.6, 3.99, 41.97], [-8.69, 5.75, 38.93], [-9.77, 3.99, 37.46], [-7.6, 3.99, 35.98], [-8.67, 5.74, 32.97], [-9.8, 4.0, 31.54], [-7.65, 3.98, 29.95], [-5.39, 4.0, 50.89], [-6.47, 2.24, 49.41], [-4.31, 2.24, 47.94], [-5.44, 3.99, 44.92], [-6.52, 2.23, 43.44], [-4.35, 2.23, 41.97], [-5.44, 3.99, 38.93], [-6.52, 2.23, 37.46], [-4.35, 2.23, 35.98], [-5.46, 3.99, 32.88], [-6.55, 2.23, 31.42], [-4.39, 2.23, 29.91], [-2.14, 2.24, 50.89], [-3.22, 0.48, 49.41], [-1.06, 0.48, 47.94], [-2.2, 2.23, 44.92], [-3.27, 0.47, 43.44], [-1.1, 0.47, 41.97], [-2.2, 2.23, 38.93], [-3.27, 0.47, 37.46], [-1.1, 0.47, 35.98], [-2.25, 2.22, 32.9], [-3.29, 0.46, 31.38], [-1.06, 0.46, 30.02], [-11.88, 0.48, 50.89], [-12.96, 5.76, 49.41], [-10.8, 5.76, 47.94], [-11.94, 0.47, 44.92], [-0.03, 5.75, 43.44], [-10.84, 5.75, 41.97], [-11.94, 0.47, 38.93], [-0.03, 5.75, 37.46], [-10.84, 5.75, 35.98], [-11.93, 0.47, 33.0], [-0.05, 5.75, 31.51], [-10.87, 5.73, 30.04], [-2.14, 5.76, 50.89], [-3.22, 4.0, 49.41], [-1.06, 4.0, 47.94], [-2.2, 5.75, 44.92], [-3.27, 3.99, 43.44], [-1.1, 3.99, 41.97], [-2.2, 5.75, 38.93], [-3.27, 3.99, 37.46], [-1.1, 3.99, 35.98], [-2.25, 5.75, 32.9], [-3.31, 3.99, 31.4], [-1.12, 3.98, 29.98], [-11.88, 4.0, 50.89], [-12.96, 2.24, 49.41], [-10.8, 2.24, 47.94], [-11.94, 3.99, 44.92], [-0.03, 2.23, 43.44], [-10.84, 2.23, 41.97], [-11.94, 3.99, 38.93], [-0.03, 2.23, 37.46], [-10.84, 2.23, 35.98], [-11.99, 4.0, 33.0], [-0.05, 2.23, 31.52], [-10.88, 2.27, 30.06]], "largest_force_eV_per_A": 0.033}, "run_times": ["structure search with the learned potential PET-MAD and D3 (168 atoms): 323 s on 16 vCPUs (AMD EPYC).", "r²SCAN+rVV10 potentials and edges of a bulk crystal in our DFT code, 2 runs (3 to 4 atoms): 4 to 6 s each on 16 vCPUs (AMD EPYC).", "HSE06 band edges of a bulk crystal in our DFT code, 2 runs (3 to 4 atoms): 7 to 26 s each on 16 vCPUs (Intel Xeon).", "r²SCAN+rVV10 relaxation of a slab in our DFT code, 3 runs (72 to 168 atoms): 57 to 331 s each on 16 vCPUs (AMD EPYC, Intel Xeon).", "r²SCAN+rVV10 single point of a slab in our DFT code, 3 runs (72 to 168 atoms): 75 to 400 s each on 16 vCPUs (AMD EPYC, Intel Xeon)."]}